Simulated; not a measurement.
{"material": "Fd-3m MgAl₂O₄(100) on R-3m CuAlO₂(01-12)", "family": "junctions of semiconductors and insulators", "design": {"substrate": "CuAlO2", "film": "MgAl2O4", "fit": 1}, "method": "One abrupt interface between two stoichiometric slabs in vacuum, at 0 K, with the film strained to the substrate. Indices are on the axes of each space group's standard setting. Each crystal was relaxed beforehand in r²SCAN+rVV10 in VASP. The learned potential PET-MAD ranked its faces and endings, and with D3 chose the arrangement, and but for magnetic metals and some other magnets set the film's thinning and inner displacements and each slab's far face, which DFT holds as they are. r²SCAN+rVV10 in our DFT code (PAW, 480 eV, dipole correction) relaxed up to 6 Å on each side of the interface, and the same atoms of each slab alone, for up to three pairs of endings. The values are those of the pair with the highest work of separation less the cost of its two cuts, which is the potential's less what the bare slabs gain in DFT. That pair's bare film is then compared, by its shape, with a table, made once beforehand, of the substrates that this library's calculations relaxed for the same cut of its face. Here the most like of them lies clearly above the lowest in a cell that tiles this one, of those with no more paired anions. So the film is also started from that lowest slab, strained to fit, and relaxed and run in the same way as the search's. It ends 0.97 J/m² lower, so the work of separation, the film's bare levels and the dipole are that film's. The field that carries the film's band edges to the interface in the joined cell is still fitted with the search's own film. Band edges are those of the unstrained bulk crystals in HSE06, plus any spin–orbit shift, lined up by the atoms' potentials in each slab's middle, and followed to the interface along any field there. The spin–orbit shifts of CuAlO₂ are from r²SCAN in VASP.", "check_against_measurements": {"summary": "The valence offsets were compared with published measurements on 103 pairs, whatever face was measured, and the conduction offsets on 40, many of them derived from measured gaps. They were 0.91 and 0.93 eV off (root mean square). Half of the valence offsets were within 0.38 eV, but 19 missed by over 1 eV, and the worst by 3.9 eV. Sorted afterwards, those with a face that is said to be made neutral by a partly filled plane, or with a warning of a field, did no better than predicting no change, and those with a gap of over 6 eV were about 1.2 eV off. The work and the dipole are unchecked. About a fifth of the library was added after this comparison: most of its magnets, ordered alloys and semimetals, every crystal of over 24 atoms, and those with Pr, Nd or a noble gas.", "properties": {"valence offset": {"bar": "missed, with a mean error in a change of 0.92 eV, against a bar of 0.35 and 1.76 for predicting no change", "least_change_taken_as_resolved": "0.95 eV"}, "conduction offset": {"bar": "missed, with a mean error in a change of 0.70 eV, against a bar of 0.35 and 1.42 for predicting no change", "least_change_taken_as_resolved": "0.95 eV"}}}, "known_limit": "Our DFT code often warns that a k-mesh, which is shifted off Γ, lacks the crystal's symmetry. For 107 bulk crystals with that warning, the HSE06 gaps were within 0.1 eV of VASP's. Its effect on the slabs is untested.", "warnings": ["Nothing tests how far the two crystals would react in time, or whether this interface could be grown. Other faces, endings or oxygen contents can give very different values."], "caution": "Some of these results are doubtful; see the notes after them.", "substrate": {"formula": "CuAlO2", "space_group": "R-3m", "lattice_lengths_A": [2.834, 2.834, 16.945], "face": "(01-12)", "cells_in_the_ending": 1, "outer_planes_before_relaxing": "O, CuAl at 0.5 Å, O at 1.0 Å, O at 2.4 Å", "on_the_relaxed_bare_face": "each element's outermost atom lies at a depth of 0.0 Å for O, 0.5 Å for Cu and 0.6 Å for Al", "hse06_gap_eV": 3.49, "r2scan_rvv10_gap_without_spin_orbit_coupling_eV": 2.24, "spin_orbit_coupling_included": true, "bare_ionisation_energy_eV": 5.93, "bare_electron_affinity_eV": 2.43}, "film": {"formula": "MgAl2O4", "space_group": "Fd-3m", "lattice_lengths_A": [8.062, 8.062, 8.062], "face": "(100)", "cells_in_the_ending": 1, "outer_planes_before_relaxing": "AlO₂, Mg at 1.1 Å, Al₂O₄ at 2.1 Å (the cut goes through a plane of Al₂O₄, and leaves it partly filled, with AlO₂)", "on_the_relaxed_bare_face": "each element's outermost atom lies at a depth of 0.0 Å for O, 1.0 Å for Al and 1.3 Å for Mg", "note": "The lattice lengths are the unstrained crystal's, and the bare levels the strained film's.", "hse06_gap_eV": 7.27, "r2scan_rvv10_gap_without_spin_orbit_coupling_eV": 6.22, "spin_orbit_coupling_included": false, "bare_ionisation_energy_eV": 8.87, "bare_electron_affinity_eV": 1.6}, "fit": "1 cell of MgAl₂O₄(100) on 2 of CuAlO₂(01-12), with [01-1] along [2-1-10], in 33.3 Å² and 127 atoms; the film is strained by +3.2% and −0.6% in the plane and −1.5% along its normal", "values": {"valence_offset_eV": null, "conduction_offset_eV": null, "work_of_separation_J_per_m2": null, "shortest_distance_across_A": null, "interface_dipole_eV": null, "alignment": null}, "standard_errors": {}, "definitions": {"valence_offset_eV": "The film's valence edge less the substrate's.", "conduction_offset_eV": "The film's conduction edge less the substrate's.", "work_of_separation_J_per_m2": "The energy to part the interface into two relaxed slabs, with the film still strained.", "shortest_distance_across_A": "The shortest distance between an atom of the substrate and one of the film.", "interface_dipole_eV": "How far joining raises the film's levels against the substrate's, from where a common vacuum level puts them."}, "search": ["CuAlO₂ ends, before relaxing and in one cell of its face, in O, CuAl at 0.5 Å, O at 1.0 Å, O at 2.4 Å", "MgAl₂O₄ ends, before relaxing and in one cell of its face, in AlO₂, Mg at 1.1 Å, Al₂O₄ at 2.1 Å (the cut goes through a plane of Al₂O₄, and leaves it partly filled, with AlO₂)"], "other_endings": [], "bonding": null, "structure": {"cell_A": [[5.669, 0.0, 0.0], [0.0, 5.881, 0.0], [0.0, 0.0, 50.4]], "symbols": "O Cu Al O O Cu Al O O Cu Al O O Cu Al O O Cu Al O O Cu Al O O Cu Al O O Cu Al O O Cu Al O O Cu Al O O Cu Al O O Cu Al O O Cu Al O O Cu Al O O Cu Al O O Cu Al O O Al O Mg O O Al Al O O Mg O O Al Al O O Mg O O Al Al O O Mg O O Al Al O O Mg O O Al Al O O Mg O O Al Al O O Mg O O Al Al O O Mg O O Al Al O O Mg O Al O", "substrate_atoms": 64, "positions_from_the_learned_potential_A": [[1.42, 2.82, 6.7], [1.42, 1.03, 7.19], [5.67, 3.79, 7.26], [1.42, 5.09, 7.61], [5.67, 3.54, 9.1], [0.0, 1.75, 9.57], [1.42, 4.71, 9.54], [5.67, 5.85, 10.05], [1.42, 4.25, 11.4], [1.42, 2.47, 11.91], [0.0, 5.41, 11.91], [1.42, 0.68, 12.42], [0.0, 4.94, 13.74], [0.0, 3.15, 14.26], [1.42, 0.21, 14.26], [0.0, 1.36, 14.78], [1.42, 5.62, 16.1], [1.42, 3.83, 16.62], [0.0, 0.89, 16.62], [1.42, 2.04, 17.14], [0.0, 0.42, 18.46], [0.0, 4.51, 18.98], [1.42, 1.57, 18.98], [5.67, 2.73, 19.48], [1.42, 1.12, 20.81], [1.41, 5.21, 21.3], [5.67, 2.29, 21.35], [1.43, 3.44, 21.83], [5.67, 1.86, 23.15], [0.0, 0.07, 23.63], [1.37, 3.08, 23.77], [5.67, 4.21, 24.2], [4.25, 2.82, 6.7], [4.25, 1.03, 7.19], [2.83, 3.79, 7.26], [4.25, 5.09, 7.61], [2.83, 3.54, 9.1], [2.84, 1.75, 9.57], [4.25, 4.71, 9.54], [2.83, 5.85, 10.05], [4.25, 4.25, 11.4], [4.25, 2.47, 11.91], [2.83, 5.41, 11.91], [4.25, 0.68, 12.42], [2.83, 4.94, 13.74], [2.83, 3.15, 14.26], [4.25, 0.21, 14.26], [2.83, 1.36, 14.78], [4.25, 5.62, 16.1], [4.25, 3.83, 16.62], [2.83, 0.89, 16.62], [4.25, 2.04, 17.14], [2.83, 0.42, 18.46], [2.83, 4.51, 18.98], [4.25, 1.57, 18.98], [2.83, 2.73, 19.48], [4.25, 1.12, 20.81], [4.26, 5.21, 21.3], [2.83, 2.29, 21.35], [4.24, 3.44, 21.83], [2.84, 1.77, 23.2], [2.83, 5.8, 23.42], [4.29, 3.08, 23.77], [2.83, 4.15, 24.11], [0.38, 0.52, 43.7], [1.03, 5.04, 43.04], [1.64, 3.46, 43.14], [0.25, 2.03, 42.58], [3.95, 4.98, 41.48], [1.51, 5.19, 41.32], [2.74, 3.5, 41.45], [2.89, 0.58, 41.15], [1.6, 1.97, 41.14], [4.1, 2.06, 41.41], [5.52, 5.07, 40.29], [2.92, 0.81, 39.35], [2.85, 3.38, 39.48], [4.28, 2.14, 39.34], [1.43, 2.1, 39.31], [0.0, 3.41, 39.25], [5.66, 0.83, 39.22], [2.83, 5.0, 38.37], [1.26, 2.12, 37.43], [4.41, 2.12, 37.43], [0.0, 0.65, 37.34], [5.67, 3.59, 37.34], [4.41, 5.06, 37.26], [1.26, 5.06, 37.26], [2.83, 2.12, 36.31], [5.67, 3.77, 35.45], [0.01, 0.47, 35.45], [1.42, 5.06, 35.36], [4.25, 5.06, 35.36], [2.84, 0.47, 35.26], [2.83, 3.77, 35.26], [5.67, 2.12, 34.4], [4.09, 5.06, 33.45], [1.58, 5.06, 33.45], [2.84, 3.59, 33.37], [2.83, 0.65, 33.37], [1.58, 2.12, 33.29], [4.09, 2.12, 33.29], [0.0, 5.06, 32.34], [2.83, 0.83, 31.48], [2.84, 3.41, 31.48], [4.25, 2.12, 31.38], [1.42, 2.12, 31.39], [0.0, 3.41, 31.29], [5.67, 0.83, 31.29], [2.84, 5.06, 30.48], [1.26, 2.11, 29.45], [4.41, 2.12, 29.45], [0.0, 0.66, 29.42], [0.0, 3.58, 29.43], [4.42, 5.1, 29.37], [1.25, 5.1, 29.37], [2.84, 2.14, 28.27], [0.0, 3.8, 27.54], [0.0, 0.4, 27.47], [1.44, 5.02, 27.53], [4.23, 5.01, 27.53], [2.84, 0.42, 27.05], [2.83, 3.89, 27.45], [5.67, 2.13, 26.52], [1.44, 2.17, 25.38], [2.83, 1.23, 25.38], [4.23, 2.17, 25.38]], "relaxed_positions_A": [[1.42, 2.82, 6.7], [1.42, 1.03, 7.19], [5.67, 3.79, 7.26], [1.42, 5.09, 7.61], [5.67, 3.54, 9.1], [0.0, 1.75, 9.57], [1.42, 4.71, 9.54], [5.67, 5.85, 10.05], [1.42, 4.25, 11.4], [1.42, 2.47, 11.91], [0.0, 5.41, 11.91], [1.42, 0.68, 12.42], [0.0, 4.94, 13.74], [0.0, 3.15, 14.26], [1.42, 0.21, 14.26], [0.0, 1.36, 14.78], [1.42, 5.62, 16.1], [1.42, 3.83, 16.62], [0.0, 0.89, 16.62], [1.42, 2.04, 17.14], [0.0, 0.42, 18.46], [0.0, 4.51, 18.98], [1.42, 1.57, 18.98], [5.67, 2.73, 19.49], [1.42, 1.1, 20.82], [1.4, 5.19, 21.28], [5.67, 2.27, 21.35], [1.42, 3.42, 21.84], [5.67, 1.83, 23.15], [0.0, 0.04, 23.63], [1.38, 3.06, 23.76], [5.67, 4.19, 24.22], [4.25, 2.82, 6.7], [4.25, 1.03, 7.19], [2.83, 3.79, 7.26], [4.25, 5.09, 7.61], [2.83, 3.54, 9.1], [2.84, 1.75, 9.57], [4.25, 4.71, 9.54], [2.83, 5.85, 10.05], [4.25, 4.25, 11.4], [4.25, 2.47, 11.91], [2.83, 5.41, 11.91], [4.25, 0.68, 12.42], [2.83, 4.94, 13.74], [2.83, 3.15, 14.26], [4.25, 0.21, 14.26], [2.83, 1.36, 14.78], [4.25, 5.62, 16.1], [4.25, 3.83, 16.62], [2.83, 0.89, 16.62], [4.25, 2.04, 17.14], [2.83, 0.42, 18.46], [2.83, 4.51, 18.98], [4.25, 1.57, 18.98], [2.83, 2.73, 19.49], [4.25, 1.1, 20.82], [4.27, 5.19, 21.28], [2.83, 2.28, 21.35], [4.24, 3.42, 21.84], [2.83, 1.75, 23.2], [2.83, 5.78, 23.4], [4.29, 3.06, 23.76], [2.83, 4.13, 24.11], [0.38, 0.53, 43.71], [1.03, 5.05, 43.05], [1.64, 3.47, 43.15], [0.25, 2.04, 42.58], [3.95, 4.99, 41.49], [1.51, 5.2, 41.33], [2.74, 3.51, 41.46], [2.89, 0.59, 41.16], [1.6, 1.98, 41.15], [4.1, 2.07, 41.42], [5.52, 5.08, 40.29], [2.92, 0.82, 39.35], [2.84, 3.39, 39.48], [4.28, 2.15, 39.35], [1.43, 2.11, 39.32], [0.0, 3.42, 39.25], [5.66, 0.84, 39.23], [2.83, 5.01, 38.38], [1.26, 2.13, 37.43], [4.41, 2.13, 37.43], [0.0, 0.66, 37.35], [5.67, 3.6, 37.35], [4.41, 5.07, 37.27], [1.26, 5.06, 37.26], [2.83, 2.13, 36.32], [5.67, 3.78, 35.46], [0.0, 0.48, 35.46], [1.42, 5.07, 35.36], [4.25, 5.07, 35.36], [2.84, 0.48, 35.27], [2.83, 3.78, 35.27], [5.67, 2.13, 34.41], [4.09, 5.07, 33.46], [1.58, 5.07, 33.46], [2.83, 3.6, 33.38], [2.83, 0.66, 33.38], [1.58, 2.13, 33.29], [4.09, 2.12, 33.29], [-0.0, 5.07, 32.35], [2.83, 0.84, 31.49], [2.84, 3.42, 31.49], [4.25, 2.13, 31.39], [1.42, 2.13, 31.39], [0.0, 3.42, 31.3], [5.67, 0.84, 31.3], [2.83, 5.06, 30.45], [1.27, 2.13, 29.46], [4.4, 2.13, 29.46], [0.0, 0.68, 29.41], [0.0, 3.6, 29.42], [4.42, 5.11, 29.38], [1.25, 5.11, 29.38], [2.83, 2.14, 28.23], [0.0, 3.81, 27.55], [0.0, 0.42, 27.49], [1.45, 5.03, 27.52], [4.22, 5.03, 27.53], [2.83, 0.41, 27.05], [2.83, 3.9, 27.5], [5.67, 2.16, 26.49], [1.46, 2.16, 25.39], [2.83, 1.2, 25.32], [4.21, 2.16, 25.39]], "largest_force_eV_per_A": 0.071}, "notes_on_the_results": {"warnings": ["MgAl₂O₄'s bare levels, and so the dipole, are those of its partly filled plane, and may be far from a real surface's. So may the line-up, where the crystals hardly bond.", "The joined cell has rearranged, moving an atom of O in MgAl₂O₄ by 3.0 Å, and another search could end elsewhere.", "The crystals have begun to react or mix, and the values include that. These atoms have lost at least half of their shortest bonds to their own crystal, and are bonded to the other: 1 O of MgAl₂O₄ (from Al to Al).", "Alone, the slab of MgAl₂O₄ has rearranged, moving an atom of O by 2.8 Å. Its bare levels are that slab's, and the work is measured against it.", "The joined cell is the search's own, and wasn't started again from the lower bare film, so it may not be the lowest. A lower one would have a higher work, and could have another line-up and dipole.", "The comparison with measurements had each search's own bare slabs and joined cell, so it doesn't test a work that is found this way."], "why_null": "Values of valence_offset_eV, conduction_offset_eV, work_of_separation_J_per_m2, shortest_distance_across_A, interface_dipole_eV, alignment and bonding that aren't known to be sound are left out."}, "run_times": ["structure search with the learned potential PET-MAD and D3 (127 atoms): 390 s on 16 vCPUs (AMD EPYC).", "r²SCAN+rVV10 potentials and edges of a bulk crystal in our DFT code, 2 runs (4 to 14 atoms): 4 to 5 s each on 16 vCPUs (AMD EPYC).", "HSE06 band edges of a bulk crystal in our DFT code, 2 runs (4 to 14 atoms): 6 to 11 s each on 16 vCPUs (AMD EPYC, Intel Xeon).", "r²SCAN+rVV10 relaxation of a slab in our DFT code, 3 runs (63 to 127 atoms): 51 to 383 s each on 16 vCPUs (AMD EPYC, Intel Xeon).", "r²SCAN+rVV10 single point of a slab in our DFT code, 3 runs (63 to 127 atoms): 20 to 130 s each on 16 vCPUs (AMD EPYC).", "r²SCAN+rVV10 relaxation of the film that starts from the table's slab in our DFT code (63 atoms): 86 s on 16 vCPUs (Intel Xeon).", "r²SCAN+rVV10 single point of the film that starts from the table's slab in our DFT code (63 atoms): 60 s on 16 vCPUs (Intel Xeon).", "HSE06 band edges of CuAlO₂, at listed points and over the zone, in our DFT code (4 atoms): 10 s on 16 vCPUs (Intel Xeon).", "HSE06 band edges of MgAl₂O₄, at listed points and over the zone, in our DFT code (14 atoms): 17 s on 16 vCPUs (AMD EPYC)."]}